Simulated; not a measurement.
{"formula": "MnRh3In2", "space_group": "P-3m1", "property": "magnetic ground state among collinear orders", "method": {"name": "r²SCAN", "program": "dft", "known_error": "On metals of V to Ni other than oxides and halides in our tests, it told rightly whether a magnet has a net moment or is an antiferromagnet in 82 of 96, made strong magnets' net moments 14% too large on average, and gave moments to 13 of 22 that have no magnetic order. Its competing phases and elements may have used any of our builds. Put on one zero, their energies agreed within 0.13 meV per atom in nine of ten, but about one magnetic run in fifty ended in another state."}, "notes": ["The moments are spins alone, and a site's is that within a sphere whose radius is about 0.4 of its atom's shortest bond.", "A label such as Rh1 counts that element's sites, in the structure's order.", "Moments that are too large can reverse the polarisation's sign, as they do in iron.", "In our tests r²SCAN made most magnetic metals' net moments too large, a few by over half. A weak moment can be several times too large, and even a large one may not be real."], "caution": "Some of these results are doubtful; see the notes after them.", "structure": {"cell": {"a": 4.456, "c": 5.471}, "sites": [["Mn", "1a", 0, 0, 0], ["Rh", "1b", 0, 0, 0.5], ["Rh", "2d", "1/3", "2/3", 0.1684], ["In", "2d", "1/3", "2/3", 0.6776]], "relaxed_in": "r²SCAN", "starting_structure": "a guess, made by putting other elements into another crystal's structure, and relaxing or resizing it with learned potentials"}, "values": {"magnetic_order": "ferromagnetic", "kind_of_order_is_decided_in_this_method": true, "net_moment_μB_per_formula_unit": 4.75, "magnetisation_T": 0.59, "site_moments_μB": {"Mn": 4.1, "Rh1": 0.21, "Rh2": 0.25}, "spin_polarisation_at_fermi_level_percent": -7, "list_of_orders": [{"order": "parallel spins", "energy_meV_per_magnetic_atom": 0}, {"order": "spins opposed in none of the Mn–Mn pairs at 4.46 Å and all at 5.47 Å", "energy_meV_per_magnetic_atom": 19.5}, {"order": "spins opposed in none of the Mn–Mn pairs at 4.46 Å and half at 5.47 Å", "energy_meV_per_magnetic_atom": 21}, {"order": "spins opposed in 2/3 of the Mn–Mn pairs at 4.46 Å and all at 5.47 Å", "energy_meV_per_magnetic_atom": 43}]}, "ground_state": {"method": "r²SCAN", "program": "dft", "energy_above_hull_meV_per_atom": 0}, "notes_on_the_results": {"notes": ["By their coarse meshes of k-points, the list's energies can be several meV off.", "The polarisation is averaged over about 0.1 eV, and is negative since it favours the minority spin.", "This is the lowest state found from five collinear starts. The list's distances and energies, per Mn, are from rougher runs with fewer k-points, on the structure relaxed from parallel spins. With the full k-points, and relaxed only where that promised a gain, the best other state lies 25 meV per Mn higher. The list leaves out further states, from +44 up."]}}